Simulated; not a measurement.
{"material": "amorphous Si₅₈Mg₄₂ oxide", "family": "silicate, aluminate and oxynitride glasses", "design": {"Al": 0, "Mg": 42, "Sr": 0, "La": 0, "Y": 0, "Sc": 0, "Ta": 0, "Ti": 0, "nitrogen": 0}, "nominal_atomic_percent": {"Si": 22.48, "Mg": 16.28, "O": 61.24}, "method": "One small cell of this glass, which a learned potential quenched from the melt. r²SCAN in the DFT code relaxed the atoms without spin, in a cell whose volume the potential had set, and HSE06 was run on the result. A gap lies between a cell's highest filled and lowest empty levels at Γ, so tail and defect states count. The formation energy is from the elements' crystals and O₂ and N₂ molecules, with no correction. The quench is many orders of magnitude faster than any real melt's, and the glass has no hydrogen or pores, so a deposited film may be denser or lighter. This composition may crystallise or unmix when it is really melted.", "check_against_measurements": "None of these values has been checked against measurements.", "atoms_in_the_cell": {"Mg": 13, "O": 49, "Si": 18}, "shows_crystalline_order": false, "formation_energy_ev_per_atom": -2.894, "r2scan_gap_ev": 3.555, "hse06_gap_ev": 4.649, "relaxation": {"converged": true, "steps": 7, "energy_change_ev": -0.147, "largest_force_left_ev_per_angstrom": 0.03}, "structure_from_the_learned_potential": {"cubic_cell_side_angstrom": 10.179, "positions_angstrom": {"Mg": [[0.305, 9.154, 4.016], [6.826, 0.263, 3.457], [1.901, 7.146, 9.619], [0.761, 9.337, 7.44], [4.343, 5.947, 7.537], [3.151, 9.49, 1.19], [2.952, 0.421, 3.848], [6.2, 10.018, 0.015], [6.644, 3.571, 4.127], [2.677, 7.899, 5.592], [2.262, 3.92, 1.039], [3.268, 3.613, 3.64], [0.136, 4.165, 3.461]], "O": [[3.953, 6.45, 5.696], [3.767, 1.731, 8.908], [2.48, 2.148, 4.626], [1.805, 7.758, 3.813], [8.276, 3.608, 6.734], [0.613, 4.285, 7.656], [6.141, 6.289, 7.815], [7.853, 7.005, 2.409], [6.834, 9.342, 1.718], [0.287, 8.124, 8.987], [1.295, 0.18, 2.734], [8.321, 9.816, 9.349], [0.981, 2.812, 2.159], [5.936, 3.237, 8.034], [1.935, 1.921, 7.227], [4.677, 1.74, 6.422], [2.153, 5.25, 9.624], [4.888, 4.378, 4.392], [7.929, 7.308, 9.52], [2.444, 7.574, 1.281], [1.674, 2.856, 9.503], [0.341, 0.793, 8.617], [0.794, 7.684, 6.305], [1.986, 0.768, 0.402], [8.774, 6.455, 7.218], [3.293, 7.499, 8.165], [6.299, 0.054, 5.239], [5.814, 1.638, 0.506], [0.06, 5.169, 5.439], [6.155, 2.09, 3.063], [7.888, 4.752, 9.018], [4.097, 6.605, 3.099], [4.466, 9.096, 9.976], [4.199, 0.512, 2.379], [8.647, 9.478, 3.454], [3.904, 3.107, 1.871], [0.125, 2.689, 5.424], [2.501, 9.856, 8.32], [6.396, 6.443, 4.505], [8.941, 7.137, 4.7], [8.225, 2.166, 8.929], [3.466, 4.034, 7.705], [1.909, 5.211, 2.75], [8.254, 4.683, 3.694], [3.676, 9.614, 5.358], [0.903, 0.122, 5.591], [9.414, 8.503, 1.138], [9.605, 1.221, 0.874], [5.092, 9.522, 7.526]], "Si": [[5.016, 1.881, 1.858], [9.851, 3.895, 6.414], [0.916, 1.273, 1.588], [8.166, 8.594, 2.19], [7.522, 3.413, 8.217], [1.968, 4.1, 8.513], [1.407, 1.66, 5.741], [3.894, 8.981, 8.488], [2.089, 1.289, 8.875], [7.604, 6.231, 8.353], [9.781, 6.674, 6.001], [4.455, 2.615, 7.772], [7.856, 6.267, 3.823], [4.975, 0.133, 6.077], [4.828, 6.003, 4.434], [2.493, 6.789, 2.704], [9.093, 8.377, 9.749], [9.202, 1.041, 9.499]]}}, "structure_relaxed_by_dft": {"cubic_cell_side_angstrom": 10.179, "positions_angstrom": {"Mg": [[0.323, 9.208, 4.041], [6.815, 0.223, 3.444], [1.878, 7.149, 9.591], [0.718, 9.394, 7.444], [4.335, 5.971, 7.515], [3.129, 9.462, 1.204], [3.013, 0.391, 3.856], [6.175, 9.921, 0.017], [6.585, 3.624, 3.889], [2.651, 7.872, 5.647], [2.305, 3.911, 1.029], [3.258, 3.55, 3.585], [0.149, 4.163, 3.464]], "O": [[3.911, 6.402, 5.67], [3.779, 1.715, 8.91], [2.524, 2.109, 4.632], [1.768, 7.75, 3.84], [8.387, 3.606, 6.854], [0.722, 4.364, 7.637], [6.136, 6.304, 7.752], [7.897, 6.993, 2.414], [6.858, 9.309, 1.715], [0.259, 8.134, 8.96], [1.344, 0.173, 2.748], [8.317, 9.844, 9.366], [1.032, 2.801, 2.184], [5.994, 3.171, 8.035], [1.937, 1.988, 7.243], [4.676, 1.694, 6.421], [2.241, 5.258, 9.607], [4.851, 4.383, 4.288], [7.86, 7.368, 9.499], [2.353, 7.566, 1.282], [1.703, 2.878, 9.524], [0.33, 0.827, 8.644], [0.723, 7.755, 6.29], [2.0, 0.766, 0.414], [8.784, 6.425, 7.28], [3.241, 7.533, 8.082], [6.274, 10.151, 5.22], [5.81, 1.546, 0.458], [0.028, 5.236, 5.443], [6.159, 2.041, 3.005], [7.822, 4.796, 9.094], [4.056, 6.647, 3.081], [4.408, 9.04, 9.974], [4.219, 0.457, 2.362], [8.675, 9.473, 3.441], [3.928, 3.056, 1.827], [0.205, 2.797, 5.398], [2.474, 9.876, 8.302], [6.348, 6.423, 4.464], [8.83, 7.172, 4.76], [8.269, 2.23, 9.074], [3.543, 4.018, 7.71], [1.893, 5.21, 2.748], [8.245, 4.699, 3.681], [3.649, 9.58, 5.402], [0.863, 0.191, 5.62], [9.434, 8.488, 1.123], [9.631, 1.192, 0.941], [5.099, 9.514, 7.557]], "Si": [[5.024, 1.816, 1.799], [9.912, 3.959, 6.438], [0.949, 1.264, 1.616], [8.199, 8.584, 2.186], [7.56, 3.427, 8.293], [2.049, 4.087, 8.511], [1.433, 1.7, 5.746], [3.864, 8.996, 8.473], [2.096, 1.298, 8.897], [7.564, 6.243, 8.369], [9.721, 6.722, 6.02], [4.5, 2.57, 7.77], [7.825, 6.279, 3.834], [4.978, 0.084, 6.088], [4.784, 5.998, 4.389], [2.449, 6.801, 2.711], [9.074, 8.392, 9.739], [9.207, 1.046, 9.569]]}}, "run_times": ["a learned potential's quench at 7 K/ps in LAMMPS, 4 melts to a run, 4 runs (400 atoms): 4,034 to 4,148 s each on 4 vCPUs (AMD EPYC).", "a learned potential's quench of 6 small cells in LAMMPS (80 atoms): 253 s on 4 vCPUs (AMD EPYC).", "r²SCAN relaxation, 6 runs (80 atoms): 16 to 46 s each on 16 vCPUs (AMD EPYC, Intel Xeon).", "r²SCAN single point, 6 runs (80 atoms): 5 to 14 s each on 16 vCPUs (AMD EPYC, Intel Xeon).", "HSE06 single point, 6 runs (80 atoms): 12 to 32 s each on 16 vCPUs (AMD EPYC, Intel Xeon)."]}